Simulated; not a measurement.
{"series": "Selective deposition: each precursor on a layer of aniline on aminated monoclinic HfO₂(001), with 3.8 bridging NH₂ and 3.8 bridging OH per nm²", "what_changes": "the precursor", "about": "These values are gathered from the members' own records, and the series may have further members that aren't given here. A pair of members is compared in the methods that have both. The methods disagree on it if two put it in opposite orders, each by more than any stated margin, and it's otherwise too close to tell if one is within that margin. Signs are counted likewise. A percentage is null where the mean size is within the margin. Agreement between methods doesn't show that they're right.", "quantities": [{"quantity": "the whole precursor's adsorption energy on the full layer, in eV", "methods_and_checks": ["Plane-wave PAW DFT on slabs in the DFT code. Learned potentials proposed the structures, r²SCAN+rVV10 converged them, and any other method is a single point on those. Energies have no zero-point terms. Each member has the fastest of its searched reactions, by transition-state theory at 250 °C and 10 Pa, so the sort can change along the series. A product can fall back until its by-product leaves, or until a further step uses it up, which is assumed to take a second. An H atom that splits off an arriving molecule on a metal is assumed not to return. The layer is one packing in a small periodic cell, on an ideal slab, and a missing molecule repeats in every cell. A real layer has a range of gaps, and boundaries and dirt, and can spread aside to make room. A co-reactant can also change it, as by hydrolysing a silane's remaining ligands. So these numbers don't say whether a real film grows. No barrier in a layer has been checked against a measurement. Forty cases on layers were searched again, from another seed and with twice the effort. In r²SCAN+rVV10, 76 bound states moved by 0.06 eV on average (5% of the binding), and three were lower by 0.2 to 0.9 eV. 126 reactions' tops moved by 0.15 eV (13% of their mean distance from the gas's level): 12 were lower by 0.2 to 1.3 eV, and 14 higher by 0.2 to 1.0. So the fastest rate at 250 °C moved over a hundredfold on 17 of 75 faces. Both searches share their potentials and their rules for sites, and can miss the same path. These are calculated steps on ideal slabs, and no forecast of whether or where a film grows, even where the methods agree. A rule that we built on such steps called 22 of 50 published cases of selective deposition rightly (44%), where always saying “no selectivity” gets 25."], "members": [{"member": "HfCl₄ [hafnium tetrachloride]", "r²SCAN+rVV10": -0.87, "rev-vdW-DF2": -0.47, "optB88-vdW": -0.71, "HSE06-D3(BJ)": -0.9, "ωB97M-V": -1.24}, {"member": "MoCl₅ [molybdenum pentachloride]", "r²SCAN+rVV10": -0.57, "rev-vdW-DF2": -0.47, "optB88-vdW": -0.66, "HSE06-D3(BJ)": -0.64}, {"member": "MoO₂Cl₂ [dichlorodioxomolybdenum]", "r²SCAN+rVV10": -0.61, "rev-vdW-DF2": -0.41, "optB88-vdW": -0.64, "HSE06-D3(BJ)": -0.72}]}, {"quantity": "the energy of the fastest reaction's top on the full layer, from the reactants, in eV"}, {"quantity": "the whole precursor's adsorption energy on the layer with one molecule missing, in eV", "methods_and_checks": ["Plane-wave PAW DFT on slabs in the DFT code. Learned potentials proposed the structures, r²SCAN+rVV10 converged them, and any other method is a single point on those. Energies have no zero-point terms. Each member has the fastest of its searched reactions, by transition-state theory at 250 °C and 10 Pa, so the sort can change along the series. A product can fall back until its by-product leaves, or until a further step uses it up, which is assumed to take a second. An H atom that splits off an arriving molecule on a metal is assumed not to return. The layer is one packing in a small periodic cell, on an ideal slab, and a missing molecule repeats in every cell. A real layer has a range of gaps, and boundaries and dirt, and can spread aside to make room. A co-reactant can also change it, as by hydrolysing a silane's remaining ligands. So these numbers don't say whether a real film grows. No barrier in a layer has been checked against a measurement. Forty cases on layers were searched again, from another seed and with twice the effort. In r²SCAN+rVV10, 76 bound states moved by 0.06 eV on average (5% of the binding), and three were lower by 0.2 to 0.9 eV. 126 reactions' tops moved by 0.15 eV (13% of their mean distance from the gas's level): 12 were lower by 0.2 to 1.3 eV, and 14 higher by 0.2 to 1.0. So the fastest rate at 250 °C moved over a hundredfold on 17 of 75 faces. Both searches share their potentials and their rules for sites, and can miss the same path. These are calculated steps on ideal slabs, and no forecast of whether or where a film grows, even where the methods agree. A rule that we built on such steps called 22 of 50 published cases of selective deposition rightly (44%), where always saying “no selectivity” gets 25."], "members": [{"member": "HfCl₄ [hafnium tetrachloride]", "r²SCAN+rVV10": -1.96, "rev-vdW-DF2": -1.48, "optB88-vdW": -1.8, "HSE06-D3(BJ)": -2.24, "ωB97M-V": -2.37}, {"member": "MoCl₅ [molybdenum pentachloride]", "r²SCAN+rVV10": -1.32, "rev-vdW-DF2": -0.97, "optB88-vdW": -1.35, "HSE06-D3(BJ)": -1.62}, {"member": "MoO₂Cl₂ [dichlorodioxomolybdenum]", "r²SCAN+rVV10": -1.58, "rev-vdW-DF2": -1.14, "optB88-vdW": -1.39, "HSE06-D3(BJ)": -1.66, "ωB97M-V": -1.74}]}, {"quantity": "the energy of the fastest reaction's top on the layer with one molecule missing, from the reactants, in eV"}]}